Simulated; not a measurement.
{"formula": "Ba2Ti7O16", "space_group": "R-3", "property": "band gap", "method": {"name": "HSE06, without phonons or spin–orbit coupling, but for the values that name the coupling", "program": "dft"}, "notes": ["HSE06's band edges were sought on its k-mesh, at points where the ground state's bands lie at or near their edges, and where its own levels pointed to a narrower gap. So a place that symmetry doesn't fix is usually taken from those bands, and is only rough.", "Coordinates of k are in the reciprocal axes of the conventional cell."], "structure": {"cell": {"a": 6.168, "c": 25.366}, "sites": [["Ba", "6c", 0, 0, 0.3337], ["Ti", "3a", 0, 0, 0], ["Ti", "18f", 0.0021, 0.3681, 0.8818], ["O", "6c", 0, 0, 0.2301], ["O", "6c", 0, 0, 0.436], ["O", "18f", 0.0057, 0.2589, 0.9526], ["O", "18f", 0.0161, 0.2803, 0.138]], "relaxed_in": "r²SCAN", "starting_structure": "a guess, made by putting other elements into a known structure and scaling its cell"}, "values": {"band_gap_eV": 4.01, "gap_type": "indirect", "valence_top_at": "Γ", "conduction_bottom_at": "near k = (0.62, −0.33, 0.67)", "least_direct_gap_eV": 4.08, "least_direct_gap_at": "near k = (0.43, −0.33, 1.06)", "band_gap_with_spin_orbit_eV": 4.0}, "ground_state": {"method": "r²SCAN", "program": "dft", "energy_above_hull_meV_per_atom": 146, "band_gap_eV": 2.86, "magnetic_order": "none"}, "notes_on_the_results": {"notes": ["The gap with spin–orbit coupling is HSE06's, less the 0.01 eV that the coupling takes from the gap in r²SCAN on this structure."], "on_the_method": {"known_error": "In our tests on 35 oxides of early transition metals to which it gave over 4 eV, HSE06's gap was always wider than the measured one, mostly an edge of absorption, by 1.0 eV on average."}}, "run_times": {"this_property": ["HSE06 single point with band energies (25 atoms, 32 k-points, bands at 3 k-points): 33 s on 16 vCPUs (AMD EPYC).", "r²SCAN+SOC single point with band energies (25 atoms, 32 k-points, with a search for the band edges over many further k-points): 14 s on 16 vCPUs (AMD EPYC).", "Together these used 13 vCPU-minutes.", "Of these, the runs added for a study of the band edges with spin–orbit coupling (methods run: r²SCAN+SOC) used 3.7 vCPU-minutes.", "A calculation may also rest on runs that weren't added for it."]}}